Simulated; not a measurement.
{"formula": "BaTeF6", "space_group": "P2_1/c", "property": "elastic stiffness", "method": {"name": "r²SCAN, from the stresses under strains of about 1% with the atoms relaxed, at 0 K", "program": "dft", "known_error": "In our tests of r²SCAN on semiconductors and insulators without moments, the bulk modulus was typically 6% from the measured one (167 crystals), and the shear modulus 4%, mostly too high (57)."}, "notes": ["The constants are the independent ones, in Voigt's notation, with x along a and y in the plane of a and b.", "The first three moduli are a polycrystal's, as Hill's means of Reuss's and Voigt's bounds, and they give the sound speeds and the Debye temperature. The hydrostatic bulk modulus is a single crystal's, in the limit of zero pressure. The minimum conductivity is Cahill's estimate of what vibrations alone would carry in the same solid fully disordered, at high temperature, and isn't the crystal's.", "An elastically stable crystal can still have unstable vibrations.", "The values leave out spin–orbit coupling.", "The remaining notes are on the crystal's structure and ground state.", "The gap of a halide in r²SCAN is typically 25 to 35% too narrow, by our tests.", "With spin–orbit coupling a gap in r²SCAN is usually too narrow, so it needn't be nearer the real one than the gap without."], "caution": "The crystal's structure or ground state is in some doubt; see the notes after the results.", "values": {"bulk_modulus_GPa": 34.1, "shear_modulus_GPa": 18.5, "young_modulus_GPa": 47.0, "poisson_ratio": 0.27, "elastically_stable": true, "elastic_constants_GPa": {"C11": 66.2, "C12": 18.4, "C13": 21.2, "C22": 48.3, "C23": 27.3, "C33": 61.9, "C44": 26.7, "C55": 16.6, "C66": 16.5, "C15": 4.2, "C25": -1.0, "C35": 2.3, "C46": 3.2}, "density_g_per_cm3": 4.98, "hydrostatic_bulk_modulus_GPa": 33.7, "bulk_modulus_bounds_GPa": [33.7, 34.5], "shear_modulus_bounds_GPa": [17.8, 19.3], "universal_anisotropy_index": 0.44, "bulk_over_shear_modulus": 1.84, "young_moduli_along_x_y_z_GPa": [55.7, 34.5, 44.2], "linear_compressibilities_along_x_y_z_per_TPa": [9.32, 12.9, 7.35], "longitudinal_sound_speed_km_per_s": 3.44, "transverse_sound_speed_km_per_s": 1.93, "mean_sound_speed_km_per_s": 2.15, "debye_temperature_K": 255, "minimum_lattice_thermal_conductivity_W_per_m_K": 0.64}, "structure": {"cell": {"a": 4.675, "b": 12.77, "c": 8.638, "beta": 101.3}, "sites": [["Ba", "4e", 0.1531, 0.0056, 0.2889], ["Te", "4e", 0.41, 0.7253, 0.5368], ["F", "4e", 0.1376, 0.6016, 0.4901], ["F", "4e", 0.2226, 0.1942, 0.4505], ["F", "4e", 0.213, 0.7047, 0.8348], ["F", "4e", 0.2947, 0.5518, 0.0855], ["F", "4e", 0.3557, 0.1179, 0.8259], ["F", "4e", 0.428, 0.1543, 0.1196]], "relaxed_in": "r²SCAN", "starting_structure": "a guess, made by putting other elements into another crystal's structure, and relaxing or resizing it with learned potentials"}, "ground_state": {"method": "r²SCAN", "program": "dft", "energy_above_hull_meV_per_atom": 0, "magnetic_order": "none"}, "notes_on_the_results": {"notes": ["The remaining notes are on the crystal's structure and ground state.", "The ground state's band edges weren't searched for again with spin–orbit coupling, so its gap with that may be too wide."]}, "run_times": {"this_property": ["r²SCAN relaxation in a fixed cell for the elastic constants, 9 runs (32 atoms, 48 k-points): from 26 s (1 step) to 1.8 min (7 steps) on 16 vCPUs (Intel Xeon), summing to 10 min."]}}